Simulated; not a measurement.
{"reaction": "W(OH)2Br3 + H2O → W(OH)3Br2 + HBr", "what": "Protolysis in the gas: the OH of H2O takes the place of Br on W, and that leaves with its H.", "about": "One reaction of two uncharged molecules in the gas. The first is a precursor for atomic layer or chemical vapour deposition, a fragment of one or the product of its earlier exchanges, and the other a co-reactant, etchant, by-product or radical that it may meet. Such reactions run where doses overlap, and are only analogues of those on a surface. The reaction was listed by rule, so the same pair may react faster in another way, and its molecules may never have been made. Each is taken as a monomer, though some, such as BH3 and many of Al's, dimerise. Formulas show which atoms are joined, and no multiple bonds.", "method": {"program": "PySCF 2.15.1, in Gaussian basis sets with density fitting. Elements beyond Kr have scalar-relativistic core potentials, and lighter ones no relativity.", "search": "The learned potential OrbMol-v2 searched each molecule's shapes, conformers and spins. It sought the path from random guesses with the bonds half made, and by drawing the free molecules together, and followed each saddle down on both sides. Isomers of one complex are taken to interconvert freely.", "structures": "The lowest few forms of each molecule and the lowest path's saddles were relaxed in ωB97X-D3(BJ), in def2-TZVP with def2-SVP on C and H. So were that path's intermediates, and the reactants' complex and the deepest one where the potential binds them by over 34 kJ/mol, in one whole spin. That functional also gave the harmonic vibrations (by finite differences), the dipoles, the Mayer bond orders and the Hirshfeld charges, whose free atoms are spherical, spin-restricted Hartree–Fock ones.", "energies": "Single points on those structures in def2-TZVPD, with no counterpoise correction. ωB97M-V is the main method, and each molecule has the spin that is lowest in it. Open shells are unrestricted, and so is a singlet saddle, pair's complex or molecule with a partly filled d shell, where ωB97X-D3(BJ) finds that lower. Those states were tested for stability only in that functional, from which the others start. The d⁰ molecules of Cr, Ru and Os were tested too, unless a doubt says otherwise, but are taken as open shells only where all four functionals prefer that by 8 kJ/mol or more, since exact exchange favours it. Other singlet molecules are restricted and untested. r²SCAN has no exact exchange, and usually puts barriers too low. Spin–orbit coupling is left out, but for the levels of free O, OH and halogen atoms, which are from separate first-order PBE0 runs in our DFT code.", "CCSD(T)": "On restricted Hartree–Fock orbitals with a frozen core, in def2-TZVPP, plus MP2's change on going to def2-QZVPP. It isn't extrapolated to a complete basis. Transition metals' outer s and p shells, and the d shells of Ga to Br and In to I, are correlated in these valence bases with no counterpoise correction, which overbinds their saddles and complexes (by up to 26 kJ/mol, or 39%, in a few tests in MP2).", "thermal_terms": "Ideal gases at 1 bar, of rigid rotors with unscaled harmonic vibrations, each in one conformer. The entropy of modes under about 100 cm⁻¹ is damped by Grimme's formula. All the methods share these terms.", "rates": "Transition-state theory from the free reactants over each saddle, with Eckart's tunnelling. That is in series with their meeting, as hard spheres 5 Å across, and with the products' parting, by detailed balance with such a meeting (or for a single product, with its falling apart at kT/h). They're forward rates, in the limit of high pressure, with any complex in a steady state. An error of 10 kJ/mol changes one eightfold at 300 °C. The shared entropies' error can be tenfold too, and isn't in the spread."}, "known_errors": ["Against measurements on small molecules, ωB97M-V missed three of our five marks. Its reaction enthalpies are off by 7 kJ/mol on average (8%) in 27 cases with no transition metal, which passed, and by 20 (24%) in 14 with one, which missed. Its 16 rates of abstraction are off threefold on average, which passed. Its 12 other rates are off twentyfold, and their changes between like cases by 106%, which missed. The worst are its only two of transition metals: Ti(NMe2)4 with NH3 is ten million times too slow, for no known reason, and Fe(CO)4 with H2, which changes spin, 20,000 times too fast. Its 20 activation energies are off by 7 kJ/mol (42%), which missed. In that order CCSD(T), which lacks that Ti case, is off by 6%, 16%, elevenfold, eightfold and 21%. Four more cases have no calculated rate. Nearly all the rates are of silanes and germanes, and none is of Mo, W, Ru, Rh or Ir, nor of an exchange between centres, a silylation, an addition to an oxo or a transfer of O.", "In 47 random cases with a rate, most of them small, a separate search from other random starts gave one over ten times higher in 1 (2%), by 300,000 times, and over ten times lower in 2.", "DFT refines only the potential's lowest saddle for a stage, unless that fails. "], "molecules": {"W(OH)2Br3": {"spin": "doublet", "reacting_bonds": ["W–Br 2.43 Å, order 1.08"], "charges_e": ["W +0.59"], "dipole_D": 2.04, "symmetry_number": 1}, "H2O": {"spin": "singlet", "reacting_bonds": ["H–O 0.96 Å, order 1.00"], "dipole_D": 2.05, "symmetry_number": 2}, "W(OH)3Br2": {"spin": "doublet", "reacting_bonds": ["W–O 1.86 Å, order 1.22"], "charges_e": ["W +0.69"], "dipole_D": 2.19, "symmetry_number": 1}, "HBr": {"spin": "singlet", "reacting_bonds": ["H–Br 1.42 Å, order 0.99"], "dipole_D": 0.95, "symmetry_number": 1}}, "reaction_enthalpy_at_298_K_kJ_mol": {"ωB97M-V": 7.0, "PW6B95-D3(BJ)": 16.2, "PBE0-D3(BJ)": 16.2, "r²SCAN-D4": 8.7, "CCSD(T)": 13.0, "range": "9.2 kJ/mol, 75% of their mean size", "signs": "agree"}, "of_which_zero_point_kJ_mol": -6.1, "reaction_entropy_at_298_K_J_mol_K": -3.9, "ωB97M-V_reaction_free_energy_at_1_bar_kJ_mol": {"100 °C": 8.2, "200 °C": 8.1, "300 °C": 7.9, "400 °C": 7.6}, "paths": [{"whole_spin": "doublet", "tries": 312, "path": "The lowest found. A lower one may exist.", "stages": [{"saddle_between": "the reactants' complex and the products' complex, by descents in DFT", "imaginary_mode_cm-1": "649i", "enthalpy_over_the_free_reactants_at_298_K_kJ_mol": {"ωB97M-V": 7.2, "PW6B95-D3(BJ)": 13.8, "PBE0-D3(BJ)": 8.6, "r²SCAN-D4": -0.8, "range": "14.6 kJ/mol, of values near zero", "signs": "too near zero to tell"}, "of_which_zero_point_kJ_mol": -5.8, "entropy_at_298_K_J_mol_K": -157.8, "parting": ["W–Br 2.80 Å, order 0.41", "H–O 1.43 Å, order 0.20"], "forming": ["W–O 1.98 Å, order 0.85", "H–Br 1.56 Å, order 0.72"], "charge_on_the_first_reactants_atoms_e": -0.03, "spin_on_them": 0.96, "structure_Å": "W 0.00 0.00 0.00; Br -0.96 -2.20 0.29; Br 1.27 0.14 2.19; Br 0.64 2.48 -1.13; O 1.65 -0.50 -0.68; H 2.52 -0.40 -0.28; O -1.27 0.99 0.91; H -1.17 1.48 1.73; O -0.85 0.23 -1.77; H -1.41 -0.42 -2.22; H -0.28 1.53 -1.95"}], "lowest_complexes_found": [{"what": "the reactants' complex", "enthalpy_over_the_free_reactants_at_298_K_kJ_mol": {"ωB97M-V": -73.8, "PW6B95-D3(BJ)": -67.5, "PBE0-D3(BJ)": -67.3, "r²SCAN-D4": -71.9, "range": "6.5 kJ/mol, 9% of their mean size", "signs": "agree"}, "entropy_at_298_K_J_mol_K": -143.4, "parting": ["W–Br 2.59 Å, order 0.80", "H–O 0.97 Å, order 0.94"], "forming": ["W–O 2.27 Å, order 0.36", "H–Br 2.78 Å, order 0.03"], "charge_on_the_first_reactants_atoms_e": -0.22, "spin_on_them": 0.99}]}], "rates": {"°C": [100, 200, 300, 400], "log10_rate_constant_cm3_per_molecule_and_s": {"ωB97M-V": [-15.6, -15.2, -14.9, -14.7], "PW6B95-D3(BJ)": [-16.6, -16.0, -15.6, -15.2], "PBE0-D3(BJ)": [-15.9, -15.4, -15.1, -14.8], "r²SCAN-D4": [-14.6, -14.4, -14.2, -14.1], "range": [2.0, 1.6, 1.4, 1.1]}, "ωB97M-V_log10_chance_per_collision": [-6.3, -6.0, -5.7, -5.5], "ωB97M-V_limited_at_300_°C_by": "a saddle", "ωB97M-V_tunnelling_factor_at_the_highest_saddle": [1.3, 1.2, 1.1, 1.1]}, "doubts": ["An open 5d shell has strong spin–orbit coupling, which is left out, and can move these energies by tens of kJ/mol."], "run_times": ["search over shapes, conformers and spins, with the learned potential OrbMol-v2, 4 runs (2 to 9 atoms): 13 to 35 s each on 4 vCPUs (AMD EPYC, Intel Xeon).", "ωB97X-D3(BJ) relaxations and vibrations, and single points in four functionals, in PySCF (8 atoms): 9,922 s on 16 vCPUs (AMD EPYC).", "ωB97X-D3(BJ) relaxations and vibrations, and single points in four functionals, in PySCF, 2 runs (2 to 3 atoms): 10 to 18 s each on 4 vCPUs (AMD EPYC).", "ωB97X-D3(BJ) relaxations and vibrations, and single points in four functionals, in PySCF (9 atoms): 5,186 s on 8 vCPUs (Intel Xeon).", "search for a reaction's path, with the learned potential OrbMol-v2, 2 runs (11 atoms): 139 to 475 s each on 16 vCPUs (AMD EPYC, Intel Xeon).", "ωB97X-D3(BJ) saddle search and vibrations, and single points in four functionals, in PySCF (11 atoms): 7,599 s on 16 vCPUs (AMD EPYC).", "ωB97X-D3(BJ) relaxation of a complex, its vibrations, and single points in four functionals, in PySCF (11 atoms): 1,658 s on 16 vCPUs (Intel Xeon).", "CCSD(T) in a triple-zeta basis, and MP2 in that and a quadruple-zeta one, in PySCF, 2 runs (8 to 9 atoms): 6,664 to 12,092 s each on 32 vCPUs (AMD EPYC, Intel Xeon).", "CCSD(T) in a triple-zeta basis, and MP2 in that and a quadruple-zeta one, in PySCF, 2 runs (2 to 3 atoms): 5 to 6 s each on 4 vCPUs (AMD EPYC)."]}